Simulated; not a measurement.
{"series": "Substitutional S at the ⟨100⟩ edge dislocation in bcc elements", "what_changes": "the host", "about": "These values are gathered from the members' own records, and the series may have further members that aren't given here. A pair of members is compared in the methods that have both. The methods disagree on it if two put it in opposite orders, each by more than any stated margin, and it's otherwise too close to tell if one is within that margin. Signs are counted likewise. A percentage is null where the mean size is within the margin. Agreement between methods doesn't show that they're right.", "quantities": [{"quantity": "the binding energy at the best place found, in eV (positive for attraction)", "methods_and_checks": ["Plane-wave PAW DFT, on periodic arrays of dislocations 1 to 4 nm apart. PBEsol relaxed the structures, or RPBE those of Fe, Co and Ni, and the other methods are single points. This kind of calculation narrowly missed its check against measurements. r²SCAN gave 9 of 13 bindings within a factor of 1.5 (median error 18%), while H in Al, N in Fe, O in Ta and Ag in Al were 36 to 70% too weak. Differences between like cases had 13 of 16 signs right, but a median error of 53%, where 50% was allowed. That covers only the hosts Al, Fe, Ni, Cu, Ag, Ta and W."], "members": [{"member": "Mo", "PBEsol": 2.83, "r²SCAN": 3.04, "RPBE": 2.69}, {"member": "Ta", "PBEsol": 2.92, "r²SCAN": 2.96, "RPBE": 2.63}, {"member": "W", "PBEsol": 3.05, "r²SCAN": 3.26, "RPBE": 2.82}], "agreement": {"margin": 0.03, "all methods": {"on_each_member's_sign": {"agree": 3, "disagree": 0}, "on_each_pair's_order": {"agree": 2, "disagree": 1}}, "r²SCAN against PBEsol": {"on_each_member's_sign": {"agree": 3, "disagree": 0}, "on_each_pair's_order": {"agree": 2, "disagree": 1}, "mean_difference": 0.153, "mean_absolute_difference_as_percent_of_the_mean_size": 5.2, "mean_absolute_difference_in_changes_between_members_as_percent_of_their_mean_size": 77.3}, "RPBE against PBEsol": {"on_each_member's_sign": {"agree": 3, "disagree": 0}, "on_each_pair's_order": {"agree": 2, "disagree": 1}, "mean_difference": -0.22, "mean_absolute_difference_as_percent_of_the_mean_size": 7.5, "mean_absolute_difference_in_changes_between_members_as_percent_of_their_mean_size": 68.2}}}]}